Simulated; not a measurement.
{"series": "Ag clusters on TiN(111), with a full layer of O in the places of the next N", "what_changes": "the number of atoms", "about": "These values are gathered from the members' own records, and the series may have further members that aren't given here. A pair of members is compared in the methods that have both. The methods disagree on it if two put it in opposite orders, each by more than any stated margin, and it's otherwise too close to tell if one is within that margin. Signs are counted likewise. A percentage is null where the mean size is within the margin. Agreement between methods doesn't show that they're right.", "quantities": [{"quantity": "heaped less flat, for the whole cluster (positive if flat is lower), in eV", "methods_and_checks": ["Slab DFT in our DFT code, on the lowest flat and heaped clusters that a search with learned potentials and DFT found. Each semilocal method relaxed those, and any hybrid's or VASP's values are single points. A positive binding is a gain. One that breaks or much stretches a bond of the slab counts as reacted, and is used only where no other was found, or where most clusters react. A cluster is heaped if an atom sits on top of others, or stands over 1.2 Å above one and clearly further from the slab, so an upright one counts. Any other is called flat, and can be tilted, puckered or even three-dimensional. Either may be a saddle. This method missed our own marks against measurements. In r²SCAN+rVV10, dimers' binding on metals had a median error of 47% (0.09 eV; always guessing the measured median gives 34%), too strong in 6 of 14, with the right sign in 10 of 11 changes over 0.1 eV. Lone atoms' binding, nearly all on metals, had a median error of 26% (0.53 eV; always guessing the measured median gives 15%), too strong in 21 of 26, with the right sign in 48 of 62 changes over 0.1 eV. Whether the flat cluster of six is the lower gave the observed wetting in 50 of 59 pairs, and wrongly said 'wets' in 9 and 'does not wet' in 0, while guessing that metals alone are wetted gets 50. No nitride, silica or passivated face was among these. The search can miss a form's lowest cluster, and the slab, its mesh or a sheet's cell can be too small. A search of twice the effort from another seed, on 25 random pairs whose surface mostly stays intact, ended over 0.1 eV lower for 8 of 129 structures and as much higher for 1 (by at most 1.2 eV, or 11% of that one's binding against free atoms). It found 6 forms that the first hadn't, and missed 3. With a denser mesh (and a metal one layer thicker) or a wider sheet, the binding per atom of 12 clusters of four against free atoms moved by at most 0.09 eV (2%). Heaped less flat moved by at most 0.11 eV (10% of its mean size), but for one case whose new search missed the lowest heap, by 2.0 eV."], "members": [{"member": "2 atoms", "r²SCAN+rVV10": 0.25, "PBEsol": 0.03}, {"member": "3 atoms", "r²SCAN+rVV10": -0.28, "PBEsol": -0.45}, {"member": "4 atoms", "r²SCAN+rVV10": -0.5}, {"member": "5 atoms", "note": "Its flat form's atoms differ in height by 0.8 Å, so that form isn't a level layer.", "r²SCAN+rVV10": -0.35, "PBEsol": -0.71}], "agreement": {"margin": 0.05, "PBEsol against r²SCAN+rVV10": {"on_each_member's_sign": {"agree": 2, "disagree": 0, "too_close_to_tell": 1}, "on_each_pair's_order": {"agree": 3, "disagree": 0}, "mean_difference": -0.25, "mean_absolute_difference_as_percent_of_the_mean_size": 85.2, "mean_absolute_difference_in_changes_between_members_as_percent_of_their_mean_size": 31.7}}}, {"quantity": "binding of the last atom, against a lone adatom, in eV", "methods_and_checks": ["Slab DFT in our DFT code, on the lowest flat and heaped clusters that a search with learned potentials and DFT found. Each semilocal method relaxed those, and any hybrid's or VASP's values are single points. A positive binding is a gain. One that breaks or much stretches a bond of the slab counts as reacted, and is used only where no other was found, or where most clusters react. A cluster is heaped if an atom sits on top of others, or stands over 1.2 Å above one and clearly further from the slab, so an upright one counts. Any other is called flat, and can be tilted, puckered or even three-dimensional. Either may be a saddle. This method missed our own marks against measurements. In r²SCAN+rVV10, dimers' binding on metals had a median error of 47% (0.09 eV; always guessing the measured median gives 34%), too strong in 6 of 14, with the right sign in 10 of 11 changes over 0.1 eV. Lone atoms' binding, nearly all on metals, had a median error of 26% (0.53 eV; always guessing the measured median gives 15%), too strong in 21 of 26, with the right sign in 48 of 62 changes over 0.1 eV. Whether the flat cluster of six is the lower gave the observed wetting in 50 of 59 pairs, and wrongly said 'wets' in 9 and 'does not wet' in 0, while guessing that metals alone are wetted gets 50. No nitride, silica or passivated face was among these. The search can miss a form's lowest cluster, and the slab, its mesh or a sheet's cell can be too small. A search of twice the effort from another seed, on 25 random pairs whose surface mostly stays intact, ended over 0.1 eV lower for 8 of 129 structures and as much higher for 1 (by at most 1.2 eV, or 11% of that one's binding against free atoms). It found 6 forms that the first hadn't, and missed 3. With a denser mesh (and a metal one layer thicker) or a wider sheet, the binding per atom of 12 clusters of four against free atoms moved by at most 0.09 eV (2%). Heaped less flat moved by at most 0.11 eV (10% of its mean size), but for one case whose new search missed the lowest heap, by 2.0 eV."], "members": [{"member": "2 atoms", "r²SCAN+rVV10": 0.24, "RPBE": 0.68, "PBEsol": 0.28}, {"member": "3 atoms", "r²SCAN+rVV10": 1.54, "RPBE": 1.33, "PBEsol": 1.76}, {"member": "4 atoms", "r²SCAN+rVV10": 0.78, "RPBE": 0.34, "PBEsol": 0.79}, {"member": "5 atoms", "note": "Its flat form's atoms differ in height by 0.8 Å, so that form isn't a level layer.", "r²SCAN+rVV10": 0.63, "RPBE": 1.38, "PBEsol": 0.92}, {"member": "6 atoms", "r²SCAN+rVV10": 1.29, "RPBE": 0.36, "PBEsol": 1.19}], "agreement": {"margin": 0.05, "all methods": {"on_each_member's_sign": {"agree": 5, "disagree": 0}, "on_each_pair's_order": {"agree": 4, "disagree": 4, "too_close_to_tell": 2}}, "RPBE against r²SCAN+rVV10": {"on_each_member's_sign": {"agree": 5, "disagree": 0}, "on_each_pair's_order": {"agree": 4, "disagree": 4, "too_close_to_tell": 2}, "mean_difference": -0.078, "mean_absolute_difference_as_percent_of_the_mean_size": 61.8, "mean_absolute_difference_in_changes_between_members_as_percent_of_their_mean_size": 130.1}, "PBEsol against r²SCAN+rVV10": {"on_each_member's_sign": {"agree": 5, "disagree": 0}, "on_each_pair's_order": {"agree": 9, "disagree": 1}, "mean_difference": 0.092, "mean_absolute_difference_as_percent_of_the_mean_size": 14.7, "mean_absolute_difference_in_changes_between_members_as_percent_of_their_mean_size": 30.4}}}, {"quantity": "energy per atom over the bulk metal, in eV", "methods_and_checks": ["Slab DFT in our DFT code, on the lowest flat and heaped clusters that a search with learned potentials and DFT found. Each semilocal method relaxed those, and any hybrid's or VASP's values are single points. A positive binding is a gain. One that breaks or much stretches a bond of the slab counts as reacted, and is used only where no other was found, or where most clusters react. A cluster is heaped if an atom sits on top of others, or stands over 1.2 Å above one and clearly further from the slab, so an upright one counts. Any other is called flat, and can be tilted, puckered or even three-dimensional. Either may be a saddle. This method missed our own marks against measurements. In r²SCAN+rVV10, dimers' binding on metals had a median error of 47% (0.09 eV; always guessing the measured median gives 34%), too strong in 6 of 14, with the right sign in 10 of 11 changes over 0.1 eV. Lone atoms' binding, nearly all on metals, had a median error of 26% (0.53 eV; always guessing the measured median gives 15%), too strong in 21 of 26, with the right sign in 48 of 62 changes over 0.1 eV. Whether the flat cluster of six is the lower gave the observed wetting in 50 of 59 pairs, and wrongly said 'wets' in 9 and 'does not wet' in 0, while guessing that metals alone are wetted gets 50. No nitride, silica or passivated face was among these. The search can miss a form's lowest cluster, and the slab, its mesh or a sheet's cell can be too small. A search of twice the effort from another seed, on 25 random pairs whose surface mostly stays intact, ended over 0.1 eV lower for 8 of 129 structures and as much higher for 1 (by at most 1.2 eV, or 11% of that one's binding against free atoms). It found 6 forms that the first hadn't, and missed 3. With a denser mesh (and a metal one layer thicker) or a wider sheet, the binding per atom of 12 clusters of four against free atoms moved by at most 0.09 eV (2%). Heaped less flat moved by at most 0.11 eV (10% of its mean size), but for one case whose new search missed the lowest heap, by 2.0 eV."], "members": [{"member": "2 atoms", "r²SCAN+rVV10": 1.77, "RPBE": 1.14, "PBEsol": 1.84}, {"member": "3 atoms", "r²SCAN+rVV10": 1.29, "RPBE": 0.81, "PBEsol": 1.31}, {"member": "4 atoms", "r²SCAN+rVV10": 1.25, "RPBE": 0.9, "PBEsol": 1.28}, {"member": "5 atoms", "note": "Its flat form's atoms differ in height by 0.8 Å, so that form isn't a level layer.", "r²SCAN+rVV10": 1.25, "RPBE": 0.74, "PBEsol": 1.24}, {"member": "6 atoms", "r²SCAN+rVV10": 1.14, "RPBE": 0.8, "PBEsol": 1.16}], "agreement": {"margin": 0.04, "all methods": {"on_each_member's_sign": {"agree": 5, "disagree": 0}, "on_each_pair's_order": {"agree": 5, "disagree": 1, "too_close_to_tell": 4}}, "RPBE against r²SCAN+rVV10": {"on_each_member's_sign": {"agree": 5, "disagree": 0}, "on_each_pair's_order": {"agree": 5, "disagree": 1, "too_close_to_tell": 4}, "mean_difference": -0.462, "mean_absolute_difference_as_percent_of_the_mean_size": 34.5, "mean_absolute_difference_in_changes_between_members_as_percent_of_their_mean_size": 56.9}, "PBEsol against r²SCAN+rVV10": {"on_each_member's_sign": {"agree": 5, "disagree": 0}, "on_each_pair's_order": {"agree": 7, "disagree": 0, "too_close_to_tell": 3}, "mean_difference": 0.026, "mean_absolute_difference_as_percent_of_the_mean_size": 2.2, "mean_absolute_difference_in_changes_between_members_as_percent_of_their_mean_size": 13.1}}}]}